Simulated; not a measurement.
{"material": "I-42d MgSiAs₂(101) on R-3m KPrS₂(10-14)", "family": "junctions of semiconductors and insulators", "design": {"substrate": "KPrS2", "film": "MgSiAs2", "fit": 1}, "method": "One abrupt interface between two stoichiometric slabs in vacuum, at 0 K, with the film strained to the substrate. Indices are on the axes of each space group's standard setting. Each crystal was relaxed beforehand in r²SCAN+rVV10 in VASP. The learned potential PET-MAD ranked its faces and endings, and with D3 chose the arrangement, and but for magnetic metals and some other magnets set the film's thinning and inner displacements and each slab's far face, which DFT holds as they are. r²SCAN+rVV10 in our DFT code (PAW, 480 eV, dipole correction) relaxed up to 6 Å on each side of the interface, and the same atoms of each slab alone, for up to three pairs of endings. The values are those of the pair with the highest work of separation less the cost of its two cuts, which is the potential's less what the bare slabs gain in DFT. Band edges are those of the unstrained bulk crystals in HSE06, plus any spin–orbit shift from r²SCAN in VASP, lined up by the atoms' potentials in each slab's middle, and followed to the interface along any field there.", "check_against_measurements": {"summary": "The valence offsets were compared with published measurements on 103 pairs, whatever face was measured, and the conduction offsets on 40, many of them derived from measured gaps. They were 0.91 and 0.93 eV off (root mean square). Half of the valence offsets were within 0.38 eV, but 19 missed by over 1 eV, and the worst by 3.9 eV. Sorted afterwards, those with a face that is said to be made neutral by a partly filled plane, or with a warning of a field, did no better than predicting no change, and those with a gap of over 6 eV were about 1.2 eV off. The work and the dipole are unchecked. About a fifth of the library was added after this comparison: most of its magnets, ordered alloys and semimetals, every crystal of over 24 atoms, and those with Pr, Nd or a noble gas.", "properties": {"valence offset": {"bar": "missed, with a mean error in a change of 0.92 eV, against a bar of 0.35 and 1.76 for predicting no change", "least_change_taken_as_resolved": "0.95 eV"}, "conduction offset": {"bar": "missed, with a mean error in a change of 0.70 eV, against a bar of 0.35 and 1.42 for predicting no change", "least_change_taken_as_resolved": "0.95 eV"}}}, "known_limit": "Our DFT code often warns that a k-mesh, which is shifted off Γ, lacks the crystal's symmetry. For 107 bulk crystals with that warning, the HSE06 gaps were within 0.1 eV of VASP's. Its effect on the slabs is untested.", "warnings": ["The 4f electrons of Pr are held in the core, as for a trivalent atom, by pslibrary's PAW files with an added f projector that was set by agreement with VASP.", "In real KPrS₂, 4f levels can lie inside this gap, which may then be narrower, and neither code has them.", "Nothing tests how far the two crystals would react in time, or whether this interface could be grown. Other faces, endings or oxygen contents can give very different values."], "caution": "Some of these results are doubtful; see the notes after them.", "substrate": {"formula": "KPrS2", "space_group": "R-3m", "lattice_lengths_A": [4.207, 4.207, 21.896], "face": "(10-14)", "cells_in_the_ending": 1, "outer_planes_before_relaxing": "KPrS, S at 0.3 Å", "on_the_relaxed_bare_face": "each element's outermost atom lies at a depth of 0.0 Å for S, 0.0 Å for K and 0.3 Å for Pr", "hse06_gap_eV": 3.08, "r2scan_rvv10_gap_without_spin_orbit_coupling_eV": 2.54, "spin_orbit_coupling_included": true, "bare_ionisation_energy_eV": 5.39, "bare_electron_affinity_eV": 2.32}, "film": {"formula": "MgSiAs2", "space_group": "I-42d", "lattice_lengths_A": [5.901, 5.901, 10.67], "face": "(101)", "cells_in_the_ending": 2, "outer_planes_before_relaxing": "As, Mg₂ at 0.6 Å, As₂ at 1.5 Å, Si₂ at 1.9 Å", "on_the_relaxed_bare_face": "each element's outermost atom lies at a depth of 0.0 Å for As, 0.9 Å for Mg and 2.0 Å for Si", "note": "The lattice lengths are the unstrained crystal's, and the bare levels the strained film's.", "hse06_gap_eV": 1.76, "r2scan_rvv10_gap_without_spin_orbit_coupling_eV": 1.47, "spin_orbit_coupling_included": true, "bare_ionisation_energy_eV": 5.44, "bare_electron_affinity_eV": 3.68}, "fit": "4 cells of MgSiAs₂(101) on 4 of KPrS₂(10-14), with [010] along [4-40-1], in 147.6 Å² and 256 atoms; the film is strained by +4.0% and −1.4% in the plane and −0.9% along its normal", "values": {"valence_offset_eV": 1.44, "conduction_offset_eV": 0.12, "work_of_separation_J_per_m2": 0.68, "shortest_distance_across_A": 2.32, "interface_dipole_eV": 1.48, "alignment": "between types I and II, as the two conduction edges are nearly level"}, "standard_errors": {}, "definitions": {"valence_offset_eV": "The film's valence edge less the substrate's.", "conduction_offset_eV": "The film's conduction edge less the substrate's.", "work_of_separation_J_per_m2": "The energy to part the interface into two relaxed slabs, with the film still strained.", "shortest_distance_across_A": "The shortest distance between an atom of the substrate and one of the film.", "interface_dipole_eV": "How far joining raises the film's levels against the substrate's, from where a common vacuum level puts them."}, "search": ["the learned potential PET-MAD, with D3's dispersion, relaxed 32 placings of 2 pairs of endings, and has a work of separation of 0.70 J/m² for this one", "KPrS₂ ends, before relaxing and in one cell of its face, in KPrS, S at 0.3 Å", "MgSiAs₂(101) is made neutral by a partly filled outer plane, and ends, before relaxing and in 2 cells of its face, in As, Mg₂ at 0.6 Å, As₂ at 1.5 Å, Si₂ at 1.9 Å", "the potential has no spin, and was given La in place of Pr"], "other_endings": ["in the same DFT with MgSiAs₂ ending in Mg, As at 0.6 Å, Mg at 1.3 Å, As₂ at 2.1 Å, which ranks 0.08 J/m² behind: valence offset +1.02 eV, conduction offset −0.30 eV, dipole +0.99 eV and work of separation 0.44 J/m², with a bare ionisation energy of 5.37 eV for MgSiAs₂ and Mg–S nearest across (its joined cell's furthest atom, of Mg, moved 1.29 Å; less sure, for a rearranged joined cell)"], "bonding": "shortest distance across 2.32 Å (As–S, the film's atom first); contacts within 1.17 times their covalent radii and 0.7 Å of both atoms' shortest: As–S 1.4 per nm² at 2.32–2.36 Å, Mg–S 2.7 per nm² at 2.41–2.52 Å, As–Pr 2.7 per nm² at 2.86–3.33 Å, As–K 2.7 per nm² at 3.02–3.71 Å, Si–Pr 0.7 per nm² at 3.32 Å, Si–K 0.7 per nm² at 3.40 Å", "structure": {"cell_A": [[8.415, 8.768, 0.0], [-8.415, 8.768, 0.0], [0.0, 0.0, 56.0]], "symbols": "S K Pr S S K Pr S S K Pr S S K Pr S S K Pr S S K Pr S S K Pr S S K Pr S S K Pr S S K Pr S S K Pr S S K Pr S S K Pr S S K Pr S S K Pr S S K Pr S S K Pr S S K Pr S S K Pr S S K Pr S S K Pr S S K Pr S S K Pr S S K Pr S As Mg Mg As As Si Si As As Si Si As As Mg Mg As As Mg Mg As As Si Si As As Si Si As As Mg Mg As As Mg Mg As As Si Si As As Si Si As As Mg Mg As As Mg Mg As As Si Si As As Si Si As As Mg Mg As As Mg Mg As As Si Si As As Si Si As As Mg Mg As As Mg Mg As As Si Si As As Si Si As As Mg Mg As As Mg Mg As As Si Si As As Si Si As As Mg Mg As As Mg Mg As As Si Si As As Si Si As As Mg Mg As As Mg Mg As As Si Si As As Si Si As As Mg Mg As As Mg Mg As As Si Si As As Si Si As As Mg Mg As", "substrate_atoms": 96, "positions_from_the_learned_potential_A": [[0.0, 9.79, 6.89], [6.31, 7.36, 6.96], [-2.1, 11.63, 7.14], [4.21, 4.88, 7.19], [-2.1, 11.8, 9.95], [-0.0, 9.4, 10.06], [-0.0, 13.82, 10.05], [6.31, 7.01, 10.21], [-0.0, 13.9, 12.98], [-2.1, 11.48, 13.13], [6.31, 7.09, 13.13], [-4.21, 9.06, 13.28], [6.31, 7.15, 16.01], [-0.0, 13.5, 16.16], [-0.0, 9.11, 16.16], [-2.1, 11.07, 16.32], [-0.03, 9.22, 19.11], [6.33, 6.76, 19.11], [-2.12, 11.24, 19.25], [4.21, 4.41, 19.45], [-2.09, 11.45, 22.28], [-4.06, 8.93, 22.27], [4.16, 4.64, 22.5], [-2.07, 15.17, 22.1], [-4.21, 9.79, 6.89], [2.11, 7.36, 6.96], [2.1, 2.86, 7.14], [-0.0, 4.88, 7.19], [2.1, 3.03, 9.95], [-4.21, 9.4, 10.06], [4.21, 5.05, 10.05], [2.1, 7.01, 10.21], [4.21, 5.13, 12.98], [2.1, 2.71, 13.13], [2.1, 7.09, 13.13], [0.0, 0.29, 13.28], [2.1, 7.15, 16.01], [4.21, 4.73, 16.16], [-4.21, 9.11, 16.16], [2.1, 2.31, 16.32], [-4.13, 9.2, 19.08], [2.05, 6.73, 19.1], [2.15, 2.39, 19.22], [-0.03, 4.3, 19.41], [2.28, 2.49, 22.02], [8.28, 8.85, 22.56], [0.07, 4.16, 22.32], [1.92, 6.54, 22.13], [4.21, 9.79, 6.89], [-6.31, 7.36, 6.96], [2.1, 11.63, 7.14], [-0.0, 13.65, 7.19], [2.1, 11.8, 9.95], [4.21, 9.4, 10.06], [-4.21, 5.05, 10.05], [-6.32, 7.01, 10.21], [-4.21, 5.13, 12.98], [2.1, 11.48, 13.13], [-6.31, 7.09, 13.13], [0.0, 9.06, 13.28], [-6.31, 7.15, 16.01], [-4.21, 4.73, 16.16], [4.21, 9.11, 16.16], [2.1, 11.07, 16.32], [4.18, 9.17, 19.03], [-6.29, 6.83, 19.19], [2.1, 11.16, 19.24], [0.04, 13.15, 19.41], [2.07, 11.22, 22.21], [-0.07, 8.91, 22.32], [-0.0, 13.48, 22.31], [-6.25, 6.65, 22.29], [0.0, 1.02, 6.89], [-2.1, 7.36, 6.96], [-2.1, 2.86, 7.14], [-4.21, 4.88, 7.19], [-2.1, 3.03, 9.95], [-0.0, 0.63, 10.06], [-0.0, 5.05, 10.05], [-2.11, 7.01, 10.21], [-0.0, 5.13, 12.98], [-2.1, 2.71, 13.13], [-2.1, 7.09, 13.13], [4.21, 9.06, 13.28], [-2.1, 7.15, 16.01], [-0.0, 4.73, 16.16], [-0.0, 0.35, 16.16], [-2.1, 2.31, 16.32], [-0.01, 0.43, 19.08], [-2.08, 6.76, 19.24], [-2.12, 2.36, 19.18], [4.19, 13.14, 19.51], [-2.26, 2.43, 22.1], [4.19, 8.55, 22.04], [-4.24, 4.52, 22.45], [-2.04, 6.28, 22.36], [4.98, 5.44, 49.11], [-2.15, 11.97, 48.31], [0.12, 6.14, 48.0], [0.37, 11.18, 48.12], [2.64, 4.86, 47.98], [0.37, 8.8, 47.54], [-6.2, 11.02, 47.49], [-3.88, 10.48, 47.02], [2.67, 8.6, 46.81], [-3.38, 8.25, 46.26], [3.07, 6.33, 46.11], [-1.07, 8.26, 45.67], [5.31, 6.0, 45.53], [-0.82, 5.8, 44.8], [-2.96, 12.13, 44.96], [-0.4, 12.2, 44.25], [1.74, 5.67, 44.25], [-0.33, 9.63, 43.58], [1.77, 3.05, 43.58], [2.11, 9.26, 42.75], [-4.2, 11.45, 42.75], [2.28, 6.91, 42.3], [-4.03, 9.11, 42.3], [-1.82, 8.64, 41.65], [4.49, 6.45, 41.65], [-1.44, 6.38, 41.03], [-3.54, 12.96, 41.03], [0.86, 6.2, 40.55], [-1.24, 12.77, 40.55], [1.15, 3.69, 39.76], [-0.95, 10.27, 39.76], [1.57, 10.16, 39.09], [-4.74, 12.35, 39.09], [1.64, 7.58, 38.47], [-4.67, 9.77, 38.47], [4.08, 7.2, 37.63], [-2.23, 9.39, 37.63], [4.25, 4.86, 37.18], [-2.06, 7.05, 37.18], [0.15, 6.59, 36.53], [-1.95, 13.17, 36.53], [0.53, 4.33, 35.91], [-1.57, 10.9, 35.91], [2.83, 4.14, 35.44], [0.73, 10.72, 35.44], [-5.29, 10.4, 34.64], [1.02, 8.21, 34.64], [3.54, 8.11, 33.98], [-2.77, 10.3, 33.98], [3.61, 5.52, 33.35], [-2.7, 7.71, 33.35], [-2.36, 13.92, 32.52], [-0.26, 7.34, 32.52], [-2.19, 11.57, 32.07], [-0.09, 5.0, 32.07], [2.12, 4.54, 31.42], [0.02, 11.11, 31.42], [-5.91, 11.04, 30.8], [0.4, 8.85, 30.8], [-3.61, 10.86, 30.32], [2.7, 8.67, 30.32], [-3.32, 8.35, 29.53], [2.99, 6.16, 29.53], [5.56, 6.09, 28.79], [-0.8, 8.21, 28.9], [-2.99, 12.26, 28.17], [-0.78, 5.66, 28.25], [-0.47, 11.85, 27.48], [1.67, 5.26, 27.48], [-0.28, 9.52, 27.03], [1.88, 2.98, 26.81], [-4.33, 11.21, 26.09], [1.92, 9.09, 26.27], [-4.16, 8.83, 25.64], [2.58, 6.82, 25.96], [-1.75, 8.91, 25.28], [4.7, 6.57, 25.13], [-1.26, 6.45, 24.64], [-1.92, 11.5, 24.78], [1.39, 5.8, 24.27], [0.78, 1.06, 49.11], [-6.36, 7.59, 48.31], [4.33, 10.52, 48.0], [-3.84, 6.79, 48.12], [6.85, 9.24, 47.98], [-3.84, 4.41, 47.54], [-1.99, 15.41, 47.49], [0.33, 14.86, 47.02], [-1.53, 4.22, 46.81], [0.83, 12.63, 46.26], [-1.13, 1.94, 46.11], [3.13, 12.64, 45.67], [1.1, 1.62, 45.53], [3.38, 10.18, 44.8], [-7.17, 7.75, 44.96], [-4.61, 7.81, 44.25], [5.94, 10.06, 44.25], [-4.54, 5.25, 43.58], [5.98, 7.44, 43.58], [-2.1, 4.87, 42.75], [0.01, 15.83, 42.75], [-1.93, 2.53, 42.3], [0.18, 13.49, 42.3], [2.39, 13.03, 41.65], [0.28, 2.07, 41.65], [2.77, 10.76, 41.03], [-7.75, 8.57, 41.03], [5.07, 10.58, 40.55], [-5.45, 8.39, 40.55], [5.36, 8.07, 39.76], [-5.16, 5.88, 39.76], [-2.64, 5.78, 39.09], [-0.53, 16.74, 39.09], [-2.57, 3.19, 38.47], [-0.47, 14.15, 38.47], [-0.12, 2.82, 37.63], [1.98, 13.78, 37.63], [0.04, 0.48, 37.18], [2.15, 11.44, 37.18], [4.36, 10.97, 36.53], [-6.16, 8.78, 36.53], [4.74, 8.71, 35.91], [-5.78, 6.52, 35.91], [7.04, 8.53, 35.44], [-3.48, 6.34, 35.44], [-1.09, 14.79, 34.64], [-3.19, 3.83, 34.64], [-0.66, 3.72, 33.98], [1.44, 14.68, 33.98], [-0.6, 1.14, 33.35], [1.5, 12.1, 33.35], [-6.57, 9.53, 32.52], [3.95, 11.72, 32.52], [-6.4, 7.19, 32.07], [4.12, 9.38, 32.07], [6.33, 8.92, 31.42], [-4.19, 6.73, 31.42], [-1.7, 15.42, 30.8], [-3.81, 4.46, 30.8], [0.59, 15.24, 30.32], [-1.51, 4.28, 30.32], [0.88, 12.74, 29.53], [-1.22, 1.78, 29.53], [1.33, 1.71, 28.78], [3.41, 12.56, 28.9], [-7.18, 7.87, 28.18], [3.45, 10.02, 28.22], [-4.68, 7.46, 27.55], [5.9, 9.62, 27.43], [-4.45, 5.15, 27.09], [6.14, 7.31, 26.8], [-0.06, 15.57, 26.08], [-2.28, 4.71, 26.3], [0.14, 13.23, 25.6], [-1.7, 2.44, 25.86], [2.56, 13.26, 25.3], [0.46, 2.25, 25.09], [2.87, 10.77, 24.52], [-6.1, 7.13, 24.7], [5.47, 10.26, 24.16]], "relaxed_positions_A": [[0.0, 9.79, 6.89], [6.31, 7.36, 6.96], [-2.1, 11.63, 7.14], [4.21, 4.88, 7.19], [-2.1, 11.8, 9.95], [-0.0, 9.4, 10.06], [-0.0, 13.82, 10.05], [6.31, 7.01, 10.21], [0.0, 13.9, 12.98], [-2.1, 11.48, 13.13], [6.31, 7.09, 13.13], [-4.21, 9.06, 13.28], [6.31, 7.15, 16.01], [0.0, 13.5, 16.16], [0.0, 9.11, 16.16], [-2.1, 11.07, 16.32], [-0.03, 9.2, 19.07], [6.32, 6.74, 19.1], [-2.13, 11.22, 19.22], [4.2, 4.37, 19.44], [-2.1, 11.4, 22.22], [-4.05, 8.88, 22.23], [4.14, 4.58, 22.46], [-2.09, 15.12, 22.06], [-4.21, 9.79, 6.89], [2.11, 7.36, 6.96], [2.1, 2.86, 7.14], [-0.0, 4.88, 7.19], [2.1, 3.03, 9.95], [-4.21, 9.4, 10.06], [4.21, 5.05, 10.05], [2.1, 7.01, 10.21], [4.21, 5.13, 12.98], [2.1, 2.71, 13.13], [2.1, 7.09, 13.13], [0.0, 0.29, 13.28], [2.1, 7.15, 16.01], [4.21, 4.73, 16.16], [-4.21, 9.11, 16.16], [2.1, 2.31, 16.32], [-4.15, 9.19, 19.04], [2.04, 6.71, 19.08], [2.13, 2.37, 19.22], [-0.04, 4.25, 19.41], [2.28, 2.42, 21.99], [8.27, 8.8, 22.54], [0.07, 4.09, 22.3], [1.93, 6.44, 22.06], [4.21, 9.79, 6.89], [-6.31, 7.36, 6.96], [2.1, 11.63, 7.14], [-0.0, 13.65, 7.19], [2.1, 11.8, 9.95], [4.21, 9.4, 10.06], [-4.21, 5.05, 10.05], [-6.32, 7.01, 10.21], [-4.21, 5.13, 12.98], [2.1, 11.48, 13.13], [-6.31, 7.09, 13.13], [0.0, 9.06, 13.28], [-6.31, 7.15, 16.01], [-4.21, 4.73, 16.16], [4.21, 9.11, 16.16], [2.1, 11.07, 16.32], [4.18, 9.16, 19.0], [-6.3, 6.81, 19.18], [2.09, 11.13, 19.22], [0.04, 13.1, 19.37], [2.06, 11.17, 22.14], [-0.06, 8.85, 22.28], [-0.02, 13.42, 22.23], [-6.25, 6.57, 22.24], [0.0, 1.02, 6.89], [-2.1, 7.36, 6.96], [-2.1, 2.86, 7.14], [-4.21, 4.88, 7.19], [-2.1, 3.03, 9.95], [-0.0, 0.63, 10.06], [-0.0, 5.05, 10.05], [-2.11, 7.01, 10.21], [0.0, 5.13, 12.98], [-2.1, 2.71, 13.13], [-2.1, 7.09, 13.13], [4.21, 9.06, 13.28], [-2.1, 7.15, 16.01], [0.0, 4.73, 16.16], [0.0, 0.35, 16.16], [-2.1, 2.31, 16.32], [-0.02, 0.42, 19.04], [-2.08, 6.73, 19.23], [-2.12, 2.34, 19.15], [4.18, 13.09, 19.47], [-2.24, 2.39, 22.06], [4.16, 8.52, 22.01], [-4.25, 4.46, 22.36], [-2.05, 6.21, 22.33], [5.01, 5.44, 49.08], [-2.13, 11.97, 48.28], [0.14, 6.13, 47.97], [0.39, 11.17, 48.09], [2.66, 4.86, 47.95], [0.39, 8.79, 47.51], [-6.18, 11.02, 47.45], [-3.86, 10.47, 46.99], [2.7, 8.6, 46.78], [-3.36, 8.25, 46.23], [3.09, 6.32, 46.08], [-1.05, 8.26, 45.64], [5.33, 6.0, 45.5], [-0.8, 5.79, 44.77], [-2.94, 12.13, 44.93], [-0.38, 12.19, 44.22], [1.76, 5.67, 44.22], [-0.31, 9.63, 43.55], [1.79, 3.05, 43.55], [2.13, 9.25, 42.72], [-4.18, 11.44, 42.72], [2.3, 6.91, 42.27], [-4.01, 9.1, 42.27], [-1.8, 8.64, 41.62], [4.51, 6.45, 41.62], [-1.42, 6.37, 41.0], [-3.52, 12.95, 41.0], [0.88, 6.19, 40.52], [-1.22, 12.77, 40.52], [1.17, 3.69, 39.72], [-0.93, 10.26, 39.72], [1.59, 10.16, 39.06], [-4.72, 12.35, 39.06], [1.66, 7.57, 38.44], [-4.65, 9.76, 38.44], [4.1, 7.2, 37.6], [-2.21, 9.39, 37.6], [4.27, 4.86, 37.15], [-2.04, 7.05, 37.15], [0.17, 6.59, 36.5], [-1.93, 13.16, 36.5], [0.55, 4.32, 35.88], [-1.55, 10.9, 35.88], [2.85, 4.14, 35.41], [0.75, 10.71, 35.41], [-5.27, 10.4, 34.61], [1.04, 8.21, 34.61], [3.56, 8.1, 33.95], [-2.75, 10.29, 33.95], [3.63, 5.52, 33.32], [-2.68, 7.71, 33.32], [-2.34, 13.91, 32.49], [-0.24, 7.34, 32.49], [-2.17, 11.57, 32.04], [-0.07, 4.99, 32.04], [2.14, 4.53, 31.39], [0.04, 11.11, 31.39], [-5.89, 11.04, 30.77], [0.42, 8.84, 30.77], [-3.59, 10.85, 30.29], [2.72, 8.66, 30.29], [-3.3, 8.35, 29.5], [3.01, 6.15, 29.5], [5.58, 6.08, 28.76], [-0.78, 8.22, 28.86], [-2.97, 12.25, 28.12], [-0.75, 5.67, 28.23], [-0.43, 11.84, 27.42], [1.69, 5.26, 27.45], [-0.27, 9.5, 26.98], [1.88, 2.97, 26.77], [-4.32, 11.2, 26.05], [1.94, 9.07, 26.23], [-4.15, 8.81, 25.63], [2.58, 6.79, 25.89], [-1.74, 8.88, 25.22], [4.72, 6.53, 25.09], [-1.27, 6.41, 24.6], [-1.91, 11.49, 24.73], [1.4, 5.75, 24.2], [0.8, 1.05, 49.08], [-6.34, 7.59, 48.28], [4.35, 10.51, 47.97], [-3.82, 6.79, 48.09], [6.87, 9.24, 47.95], [-3.82, 4.41, 47.51], [-1.97, 15.4, 47.45], [0.35, 14.86, 46.99], [-1.51, 4.21, 46.78], [0.85, 12.63, 46.23], [-1.11, 1.94, 46.08], [3.15, 12.64, 45.64], [1.12, 1.62, 45.5], [3.4, 10.17, 44.77], [-7.15, 7.74, 44.93], [-4.58, 7.81, 44.22], [5.96, 10.05, 44.22], [-4.52, 5.24, 43.55], [6.0, 7.43, 43.55], [-2.08, 4.87, 42.72], [0.03, 15.83, 42.72], [-1.91, 2.52, 42.27], [0.2, 13.48, 42.27], [2.41, 13.02, 41.62], [0.31, 2.06, 41.62], [2.79, 10.76, 41.0], [-7.73, 8.57, 41.0], [5.09, 10.58, 40.52], [-5.43, 8.38, 40.52], [5.38, 8.07, 39.72], [-5.14, 5.88, 39.72], [-2.62, 5.77, 39.06], [-0.51, 16.73, 39.06], [-2.55, 3.19, 38.44], [-0.45, 14.15, 38.44], [-0.1, 2.81, 37.6], [2.0, 13.77, 37.6], [0.06, 0.47, 37.15], [2.17, 11.43, 37.15], [4.38, 10.97, 36.5], [-6.14, 8.78, 36.5], [4.76, 8.71, 35.88], [-5.76, 6.51, 35.88], [7.06, 8.52, 35.41], [-3.46, 6.33, 35.41], [-1.07, 14.78, 34.61], [-3.17, 3.82, 34.61], [-0.64, 3.72, 33.95], [1.46, 14.68, 33.95], [-0.58, 1.13, 33.32], [1.52, 12.09, 33.32], [-6.55, 9.53, 32.49], [3.97, 11.72, 32.49], [-6.38, 7.19, 32.04], [4.14, 9.38, 32.04], [6.35, 8.92, 31.39], [-4.17, 6.72, 31.39], [-1.68, 15.42, 30.77], [-3.79, 4.46, 30.77], [0.62, 15.24, 30.29], [-1.49, 4.28, 30.29], [0.91, 12.73, 29.5], [-1.2, 1.77, 29.5], [1.35, 1.7, 28.75], [3.43, 12.56, 28.87], [-7.16, 7.86, 28.15], [3.47, 10.01, 28.18], [-4.65, 7.44, 27.53], [5.92, 9.61, 27.39], [-4.43, 5.13, 27.05], [6.15, 7.3, 26.76], [-0.05, 15.56, 26.05], [-2.25, 4.7, 26.31], [0.18, 13.23, 25.54], [-1.71, 2.44, 25.81], [2.59, 13.27, 25.24], [0.45, 2.25, 25.05], [2.82, 10.78, 24.47], [-6.09, 7.12, 24.65], [5.44, 10.26, 24.12]], "largest_force_eV_per_A": 0.013}, "notes_on_the_results": {"warnings": ["Alone, the slab of MgSiAs₂ has states deep in its gap, as a face that isn't fully reconstructed does. Its bare levels, the dipole and the work may therefore be far from a real surface's, and so may the line-up where the crystals hardly bond.", "The joined cell has rearranged, moving an atom of Mg in MgSiAs₂ by 2.1 Å, and another search could end elsewhere.", "Alone, the slab of MgSiAs₂ has rearranged, moving an atom of Mg by 2.8 Å. Its bare levels are that slab's, and the work is measured against it."]}, "run_times": ["structure search with the learned potential PET-MAD and D3 (256 atoms): 725 s on 16 vCPUs (AMD EPYC).", "r²SCAN+rVV10 potentials and edges of a bulk crystal in our DFT code, 2 runs (4 to 8 atoms): 5 to 14 s each on 16 vCPUs (AMD EPYC, Intel Xeon).", "HSE06 band edges of a bulk crystal in our DFT code (4 atoms): 12 s on 16 vCPUs (AMD EPYC).", "HSE06 band edges of a bulk crystal in our DFT code (8 atoms): 16 s on 16 vCPUs (AMD EPYC).", "r²SCAN+rVV10 relaxation of a slab in our DFT code, 5 runs (96 to 256 atoms): 180 to 1,551 s each on 16 vCPUs (Intel Xeon).", "r²SCAN+rVV10 single point of a slab in our DFT code, 5 runs (96 to 256 atoms): 72 to 654 s each on 16 vCPUs (Intel Xeon)."]}